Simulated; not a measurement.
{"reaction": "CuCl + CH4 → CuH(CH3)Cl", "what": "Oxidative addition in the gas: the metal inserts into the C–H bond of CH4.", "about": "One reaction of two uncharged molecules in the gas. The first is a precursor for atomic layer or chemical vapour deposition, a fragment of one or the product of its earlier exchanges, and the other a co-reactant, etchant, by-product or radical that it may meet. Such reactions run where doses overlap, and are only analogues of those on a surface. The reaction was listed by rule, so the same pair may react faster in another way, and its molecules may never have been made. Each is taken as a monomer, though some, such as BH3 and many of Al's, dimerise. Formulas show which atoms are joined, and no multiple bonds.", "method": {"program": "PySCF 2.15.1, in Gaussian basis sets with density fitting. Elements beyond Kr have scalar-relativistic core potentials, and lighter ones no relativity.", "search": "The learned potential OrbMol-v2 searched each molecule's shapes, conformers and spins. It sought the path from random guesses with the bonds half made, and by drawing the free molecules together, and followed each saddle down on both sides. Isomers of one complex are taken to interconvert freely.", "structures": "The lowest few forms of each molecule and the lowest path's saddles were relaxed in ωB97X-D3(BJ), in def2-TZVP with def2-SVP on C and H. So were that path's intermediates, and the reactants' complex and the deepest one where the potential binds them by over 34 kJ/mol, in one whole spin. That functional also gave the harmonic vibrations (by finite differences), the dipoles, the Mayer bond orders and the Hirshfeld charges, whose free atoms are spherical, spin-restricted Hartree–Fock ones.", "energies": "Single points on those structures in def2-TZVPD, with no counterpoise correction. ωB97M-V is the main method, and each molecule has the spin that is lowest in it. Open shells are unrestricted, and so is a singlet saddle, pair's complex or molecule with a partly filled d shell, where ωB97X-D3(BJ) finds that lower. Those states were tested for stability only in that functional, from which the others start. The d⁰ molecules of Cr, Ru and Os were tested too, unless a doubt says otherwise, but are taken as open shells only where all four functionals prefer that by 8 kJ/mol or more, since exact exchange favours it. Other singlet molecules are restricted and untested. r²SCAN has no exact exchange, and usually puts barriers too low. Spin–orbit coupling is left out, but for the levels of free O, OH and halogen atoms, which are from separate first-order PBE0 runs in our DFT code.", "CCSD(T)": "On restricted Hartree–Fock orbitals with a frozen core, in def2-TZVPP, plus MP2's change on going to def2-QZVPP. It isn't extrapolated to a complete basis. Transition metals' outer s and p shells, and the d shells of Ga to Br and In to I, are correlated in these valence bases with no counterpoise correction, which overbinds their saddles and complexes (by up to 26 kJ/mol, or 39%, in a few tests in MP2).", "thermal_terms": "Ideal gases at 1 bar, of rigid rotors with unscaled harmonic vibrations, each in one conformer. The entropy of modes under about 100 cm⁻¹ is damped by Grimme's formula. All the methods share these terms.", "rates": "Transition-state theory from the free reactants over each saddle, with Eckart's tunnelling. That is in series with their meeting, as hard spheres 5 Å across, and with the products' parting, by detailed balance with such a meeting (or for a single product, with its falling apart at kT/h). They're forward rates, in the limit of high pressure, with any complex in a steady state. An error of 10 kJ/mol changes one eightfold at 300 °C. The shared entropies' error can be tenfold too, and isn't in the spread."}, "known_errors": ["Against measurements on small molecules, ωB97M-V missed three of our five marks. Its reaction enthalpies are off by 7 kJ/mol on average (8%) in 27 cases with no transition metal, which passed, and by 20 (24%) in 14 with one, which missed. Its 16 rates of abstraction are off threefold on average, which passed. Its 12 other rates are off twentyfold, and their changes between like cases by 106%, which missed. The worst are its only two of transition metals: Ti(NMe2)4 with NH3 is ten million times too slow, for no known reason, and Fe(CO)4 with H2, which changes spin, 20,000 times too fast. Its 20 activation energies are off by 7 kJ/mol (42%), which missed. In that order CCSD(T), which lacks that Ti case, is off by 6%, 16%, elevenfold, eightfold and 21%. Four more cases have no calculated rate. Nearly all the rates are of silanes and germanes, and none is of Mo, W, Ru, Rh or Ir, nor of an exchange between centres, a silylation, an addition to an oxo or a transfer of O.", "In 47 random cases with a rate, most of them small, a separate search from other random starts gave one over ten times higher in 1 (2%), by 300,000 times, and over ten times lower in 2.", "DFT refines only the potential's lowest saddle for a stage, unless that fails. "], "molecules": {"CuCl": {"spin": "singlet", "charges_e": ["Cu +0.42"], "dipole_D": 5.57, "symmetry_number": 1}, "CH4": {"spin": "singlet", "reacting_bonds": ["C–H 1.10 Å, order 1.00"], "dipole_D": 0.0, "symmetry_number": 12}, "CuH(CH3)Cl": {"spin": "triplet", "other_spins_over_it_kJ_mol": {"singlet, as one determinant that mixes spins (⟨S²⟩ is 0.76 in ωB97M-V), so the pure spin's gap can be twice this": {"ωB97M-V": 12.4, "PW6B95-D3(BJ)": 12.0, "PBE0-D3(BJ)": 14.4, "r²SCAN-D4": 17.1}}, "reacting_bonds": ["Cu–C 2.09 Å, order 0.57", "Cu–H 1.53 Å, order 0.77"], "charges_e": ["Cu +0.44"], "dipole_D": 4.5, "symmetry_number": 1}}, "the_parted_bond_in_the_product": "C–H 3.35 Å, order 0.00", "reaction_enthalpy_at_298_K_kJ_mol": {"ωB97M-V": 270.0, "PW6B95-D3(BJ)": 257.0, "PBE0-D3(BJ)": 241.0, "r²SCAN-D4": 183.0, "CCSD(T)": 269.8, "range": "87.0 kJ/mol, 36% of their mean size", "signs": "agree"}, "of_which_zero_point_kJ_mol": -16.3, "reaction_entropy_at_298_K_J_mol_K": -76.9, "ωB97M-V_reaction_free_energy_at_1_bar_kJ_mol": {"100 °C": 299.1, "200 °C": 307.0, "300 °C": 314.6, "400 °C": 321.8}, "paths": [{"whole_spin": "singlet", "tries": 240, "path": "None was found, which doesn't show that the reaction is slow."}, {"whole_spin": "triplet", "tries": 192, "path": "The lowest found. A lower one may exist.", "stages": [{"saddle_between": "the reactants' complex and the product, by descents in DFT", "imaginary_mode_cm-1": "1355i", "enthalpy_over_the_free_reactants_at_298_K_kJ_mol": {"ωB97M-V": 357.5, "PW6B95-D3(BJ)": 339.0, "PBE0-D3(BJ)": 319.7, "r²SCAN-D4": 271.2, "CCSD(T)": 345.8, "range": "86.3 kJ/mol, 26% of their mean size", "signs": "agree"}, "of_which_zero_point_kJ_mol": -17.6, "entropy_at_298_K_J_mol_K": -81.4, "parting": ["C–H 1.74 Å, order 0.17"], "forming": ["Cu–C 2.79 Å, order 0.21", "Cu–H 1.53 Å, order 0.83"], "charge_on_the_first_reactants_atoms_e": 0.07, "spin_on_them": 1.18, "structure_Å": "Cu 0.00 0.00 0.00; Cl -1.19 -0.91 -1.47; C -2.19 1.43 0.97; H -0.51 1.01 1.02; H -2.73 0.49 1.15; H -2.33 1.89 -0.02; H -2.06 2.11 1.81"}]}], "rates": {"whole_spin": "triplet", "caution": "The singlet path has no rate, and may lie lower, so the real rate may be far higher than the one given.", "°C": [100, 200, 300, 400], "log10_rate_constant_cm3_per_molecule_and_s": {"ωB97M-V": [-60.1, -49.7, -42.7, -37.8], "PW6B95-D3(BJ)": [-57.6, -47.6, -41.1, -36.4], "PBE0-D3(BJ)": [-54.9, -45.5, -39.3, -34.9], "r²SCAN-D4": [-48.1, -40.1, -34.9, -31.1], "CCSD(T)": [-58.5, -48.4, -41.7, -36.9], "range": [12.0, 9.6, 7.8, 6.7]}, "ωB97M-V_log10_chance_per_collision": [-50.9, -40.5, -33.6, -28.7], "ωB97M-V_limited_at_300_°C_by": "a saddle", "ωB97M-V_tunnelling_factor_at_the_highest_saddle": [4.2, 2.2, 1.7, 1.5]}, "doubts": ["A single product has to lose its energy in collisions, so at a reactor's low pressure the rate can be far lower, or the product may fall apart in another way.", "The singlet path has no rate, and may lie lower, so the real rate may be far higher than the one given.", "Some of these results are doubtful; see the notes after them."], "notes_on_the_results": {"doubts": ["CCSD(T) is unsure for CuH(CH3)Cl, whose T1 diagnostic is 0.074.", "In ωB97X-D3(BJ) CuH(CH3)Cl has a singlet form at least 350 kJ/mol lower, in which a new C–H bond has formed, so it may not last.", "CCSD(T) is unsure for the triplet saddle, whose T1 diagnostic is 0.057.", "The rate is the triplet path's, which the reactants in their lowest spins can reach only by a change of spin. That crossing wasn't calculated, and can make it far slower."]}, "run_times": ["search over shapes, conformers and spins, with the learned potential OrbMol-v2, 3 runs (2 to 7 atoms): 8 to 26 s each on 4 vCPUs (AMD EPYC, Intel Xeon).", "ωB97X-D3(BJ) relaxations and vibrations, and single points in four functionals, in PySCF, 2 runs (2 to 7 atoms): 22 to 388 s each on 16 vCPUs (AMD EPYC).", "ωB97X-D3(BJ) relaxations and vibrations, and single points in four functionals, in PySCF (5 atoms): 15 s on 4 vCPUs (AMD EPYC).", "search for a reaction's path, with the learned potential OrbMol-v2, 4 runs (7 atoms): 123 to 218 s each on 16 vCPUs (AMD EPYC, Intel Xeon).", "ωB97X-D3(BJ) saddle search and vibrations, and single points in four functionals, in PySCF (7 atoms): 599 s on 4 vCPUs (AMD EPYC).", "CCSD(T) in a triple-zeta basis, and MP2 in that and a quadruple-zeta one, in PySCF, 2 runs (7 atoms): 993 to 1,341 s each on 8 vCPUs (AMD EPYC).", "CCSD(T) in a triple-zeta basis, and MP2 in that and a quadruple-zeta one, in PySCF, 2 runs (2 to 5 atoms): 7 to 59 s each on 4 vCPUs (AMD EPYC)."]}